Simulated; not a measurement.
{"series": "Ordered monolayers: R = undecyl; bare Ir(111); 3.93 molecules per nm²", "what_changes": "the head", "about": "These values are gathered from the members' own records, and the series may have further members that aren't given here. A pair of members is compared in the methods that have both. The methods disagree on it if two put it in opposite orders, each by more than any stated margin, and it's otherwise too close to tell if one is within that margin. Signs are counted likewise. A percentage is null where the mean size is within the margin. Agreement between methods doesn't show that they're right.", "quantities": [{"quantity": "the energy of the equation, per molecule, in eV"}, {"quantity": "the change of work function, in eV", "methods_and_checks": ["Plane-wave PAW DFT in VASP 6.6.1, at 0 K with no vibrations. rev-vdW-DF2 relaxed the structures, and r²SCAN+rVV10, optB88-vdW and BEEF-vdW are single points on those. These calculations missed our marks against measured monolayers, as their changes of work function are off by 69 to 87%, mostly too negative, and their energies are unchecked. A second, harder search of 55 random layers found a packing over 0.1 eV lower for 3 of them, by up to 0.3 eV (16%). It moved their changes of work function, which depend strongly on the packing, by about 0.14 eV (12%) on average, and by up to 1.6 eV."], "members": [{"member": "R–COOH → RCOO* + ½ H₂", "rev-vdW-DF2": -1.89, "r²SCAN+rVV10": -1.89, "optB88-vdW": -1.84, "BEEF-vdW": -1.73}, {"member": "R–PO(OH)₂ → RPO₃H* + ½ H₂", "rev-vdW-DF2": -2.05, "r²SCAN+rVV10": -2.03, "optB88-vdW": -2.0, "BEEF-vdW": -1.89}, {"member": "R–SH → RS* + ½ H₂", "rev-vdW-DF2": -1.96, "r²SCAN+rVV10": -1.95, "optB88-vdW": -1.91, "BEEF-vdW": -1.8}], "agreement": {"margin": 0.3, "all methods": {"on_each_member's_sign": {"agree": 3, "disagree": 0}, "on_each_pair's_order": {"agree": 0, "disagree": 0, "too_close_to_tell": 3}}, "r²SCAN+rVV10 against rev-vdW-DF2": {"on_each_member's_sign": {"agree": 3, "disagree": 0}, "on_each_pair's_order": {"agree": 0, "disagree": 0, "too_close_to_tell": 3}, "mean_difference": 0.01, "mean_absolute_difference_as_percent_of_the_mean_size": 0.5, "mean_absolute_difference_in_changes_between_members_as_percent_of_their_mean_size": null}, "optB88-vdW against rev-vdW-DF2": {"on_each_member's_sign": {"agree": 3, "disagree": 0}, "on_each_pair's_order": {"agree": 0, "disagree": 0, "too_close_to_tell": 3}, "mean_difference": 0.05, "mean_absolute_difference_as_percent_of_the_mean_size": 2.5, "mean_absolute_difference_in_changes_between_members_as_percent_of_their_mean_size": null}, "BEEF-vdW against rev-vdW-DF2": {"on_each_member's_sign": {"agree": 3, "disagree": 0}, "on_each_pair's_order": {"agree": 0, "disagree": 0, "too_close_to_tell": 3}, "mean_difference": 0.16, "mean_absolute_difference_as_percent_of_the_mean_size": 8.1, "mean_absolute_difference_in_changes_between_members_as_percent_of_their_mean_size": null}}}]}